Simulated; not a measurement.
{"film": "amorphous In–Ga–Zn oxide (In:Ga:Zn = 1:3:2)", "defect": "an added N₂ molecule", "series": "N₂ molecules in amorphous In–Ga–Zn oxide (In:Ga:Zn = 1:3:2), from site to site", "method": "Plane-wave PAW DFT in our DFT code, at the one k-point (¼, ¼, ¼) and at the film's own fixed lattice. r²SCAN found the structures, with the middle of a smooth cutoff at 330 eV in the searches and then at 540 eV. HSE06, DD-PBE0 and HISS are single points at those structures, at 510 eV. DD-PBE0 has 1/ε∞ = 0.294 of exact exchange, by the film's calculated ε∞, and HISS is a double range-separated hybrid. An even number of electrons was relaxed without spin, and then tested for a lower magnetic state in r²SCAN, but not in the hybrids. \"HSE06, relaxed\" is no single point, but has each structure converged again in HSE06. At each charge DFT relaxed starting structures about the site. Where a first round of those gave a form of the wanted sort, with an even number of electrons, a learned potential proposed more. The lowest form of that sort was taken, which needn't be the lowest in the cell. Where hops were searched, it then settled, step by step, into any lower minimum that it reaches with its charge kept, either over less than 0.2 eV or, if that minimum is no hop away, by a way no higher than its lowest hop. The film wasn't annealed about it. Only whole, neutral N₂ was searched. The first starts lay within about 3.5 Å of the chosen O, and were followed wherever they relaxed to. No dispersion correction was added, which would lower a molecule's energy in the film. Its turning and rattling are treated as harmonic vibrations, which is crude in a wide void. A hop moves the defect by over 1.5 Å, or changes which anions are bonded to each other. It keeps its charge all the way, and in r²SCAN has a barrier back of at least 0.15 eV. Ways on which the charge leaves for a band weren't aimed at, and don't count. A hop may only cross the void that it's in, and leaving that can take several times as much, so the lowest doesn't show how mobile it is. It starts beside its cell's widest void, so the barriers to leaving that are probably higher than those between narrower places. A hop's barrier is r²SCAN's highest saddle over the start, with no zero-point energy or correction for images. Where it has several, those within 0.1 eV of that one were tested too, and some lower ones, as where its prefactor is large. Its rate adds the waiting time over any of them that lengthens the wait by a quarter or more in some method. An untested one may still be the slowest. A rate is along that one way, and counts no time in any minimum but the start. A hop's end may fall further. A single hop may be undone, so these aren't the activation energies of diffusion. Climbing-image nudged elastic bands (NEBs) ran towards the likeliest neighbouring minima. A saddle was sought at each hump, and any that converged was relaxed down both sides, until saddles, or NEBs with no hump, joined the two ends, or a few rounds had run. The lowest hops found are given, with each sort of end in turn. Rates are from harmonic transition-state theory with quantum modes and no thermal expansion, times Skodje and Truhlar's tunnelling factor for a parabolic barrier. A prefactor is one saddle's rate divided by exp(−barrier/kT), so it includes the zero-point energy, which the barrier leaves out. Every method's rate has r²SCAN's prefactor, in which any other mode within 15 cm⁻¹ of zero counts as 15. The modes are the whole cell's, at the lower cutoff. Structures and charges are r²SCAN's. A way that was still unjoined after a few rounds of NEBs was dropped, unless those put it under every joined hop, in which case more were run. In, Ga and Zn count as bonded to O, F or N within 2.65, 2.35 and 2.5 Å, and to Cl within 0.35 more. Two anions are bonded within 2.1 Å, or 2.3 with Cl. A metal's count of O leaves out an added O₂. Its bond to O is broken or made if it passes that length by 0.15 Å on both sides.", "film's_making": "The film is modelled by 8 cubic, periodic and stoichiometric cells of 168 atoms, with no surface and no hydrogen of their own. A learned potential cooled each from a melt, at 10 K/ps from 1,900 to 700 K, at no pressure. r²SCAN relaxed the cells to zero pressure, though a cube keeps a shear stress of about 1 GPa, and aged them: it put a vacancy (neutral, and +2) or a proton at each O, or a hydride beside each metal atom, relaxed, undid that and relaxed again, and kept any form that was over 0.04 eV lower with no O–O or metal–metal bond. A wider search can still find lower ones. A sputtered or ALD film isn't made so, and its structure may differ.", "known_errors": "At 14 sites of seven such defects in two compositions, r²SCAN's search was repeated with about twice the starts and paths. Two, of F and Cl in an O's place, found lower starts and hadn't ended. Of the others' 14 lowest barriers, eight stayed within 0.05 eV, and six fell, by 3 to 23%, so a lower hop is often missed. Converged again in cells four times as large, in r²SCAN at the lower cutoff, 13 barriers moved by 0.06 eV (root mean square; 4% of their mean), and one of them by about 20%. Another, which moves 26 atoms, didn't converge there. At the same structures, 94 r²SCAN barriers, none of them O₂'s, differed in VASP by 0.05 eV (root mean square; 4% of their mean), and the oxide ion's by 9%. Against the RPA at the same structures, 131 barriers of F, Cl, N₂ and the oxide ion differed by 8% in r²SCAN, 4% in HSE06, 5% in DD-PBE0 and 14% in HISS (root mean squares, over their mean of 1.3 eV). These defects' prefactors weren't tested, and nor was the harmonic approximation.", "lab_check": "We know of no measured barrier or rate that is surely this defect's, so these values are unchecked.", "cell": {"atoms": "In12 Ga36 Zn24 O96", "side_Å": 12.78, "film's_density_g/cm³": 5.48}, "site": "cell 3, site 118, an O that was chosen beside its cell's widest void", "charges": [{"charge": "0", "start": {"it_is": "an N₂ molecule", "bonds": ["N–N at 1.095 Å"], "its_anions": [{"atom": "N", "its_metals_(and_how_many_O_each_has)": "none", "Bader_charge_e": -0.09}, {"atom": "N", "its_metals_(and_how_many_O_each_has)": "none", "Bader_charge_e": -0.01}]}, "search": "12 relaxations at neighbouring places, 10 NEBs and 10 saddles, some of which may be the same", "hops": [{"hop": "N₂ moves to another place", "its_move_Å": 5.79, "saddles_on_the_way": 2, "film's_change": {"furthest_move": "N by 5.99 Å", "move_over_0.5_Å": "2 N, 3 O and 1 Zn", "bonds_broken": "2 Zn–O", "bonds_made": "1 Ga–O and 1 Zn–O"}, "saddle": {"its_unstable_mode_moves_most": "N", "bonds": ["N–N at 1.102 Å"], "its_anions": [{"atom": "N", "its_metals_(and_how_many_O_each_has)": "none", "Bader_charge_e": -0.06}, {"atom": "N", "its_metals_(and_how_many_O_each_has)": "none", "Bader_charge_e": -0.05}], "atoms_within_3.5_Å_of_the_moving_N_xyz": "N 0.00 0.00 0.00; N -0.85 0.33 0.61; Ga -1.19 -2.13 0.46; O 1.07 2.10 0.81; O 0.56 -2.55 0.09; Zn -0.36 2.50 -0.67; In 2.53 0.54 0.62; O 0.59 1.76 -2.10; O -2.62 -1.22 -0.39; O -1.28 -1.78 2.29; O -2.35 1.97 -1.18; Ga 0.29 2.20 2.50; O 3.15 -1.18 -0.43; Ga -3.32 0.41 -0.85"}, "end": {"it_is": "an N₂ molecule", "bonds": ["N–N at 1.095 Å"], "its_anions": [{"atom": "N", "its_metals_(and_how_many_O_each_has)": "none", "Bader_charge_e": -0.07}, {"atom": "N", "its_metals_(and_how_many_O_each_has)": "none", "Bader_charge_e": 0.0}]}, "end_over_the_start_eV": {"r²SCAN": 0.27, "HSE06": 0.25, "DD-PBE0": 0.23, "HISS": 0.23}, "barrier_eV": {"r²SCAN": 1.76, "HSE06": 1.83, "DD-PBE0": 1.82, "HISS": 1.87}, "barrier's_range_across_methods": {"eV": 0.11, "percent_of_their_mean": 6}, "notes": ["At the saddle, relaxing in HSE06 led to another structure, with a move of 0.5 Å, so that has no value.", "At the end, relaxing in HSE06 led to another structure, with a move of 0.6 Å, so that has no value.", "It has no rates, as the start or the saddle has another imaginary mode, or the saddle none."]}], "barriers_of_the_other_hops_that_were_found,_in_r²SCAN_at_the_lower_cutoff_eV": [2.06, 2.13, 3.91]}], "note_on_the_runs": "A run of rough relaxations has up to four, with the time of all and the steps of the longest.", "run_times": ["rough r²SCAN relaxations of a search, in our DFT code, 3 runs (170 atoms): 625 to 876 s each on 4 vCPUs (AMD EPYC).", "rough r²SCAN bands, with their saddles and descents, in our DFT code, 10 runs (170 atoms): 605 to 4,760 s each on 4 vCPUs (AMD EPYC, AMD EPYC 9755, Intel Xeon).", "r²SCAN saddle search and single point, in our DFT code (170 atoms): 324 s on 8 vCPUs (AMD EPYC 9755).", "single points in HSE06, DD-PBE0, HISS, with the search for lower states, in our DFT code, 2 runs (170 atoms): 46 to 48 s each on one H100.", "HSE06 saddle search and single point, in our DFT code (170 atoms): 51 s on one H100.", "r²SCAN relaxation and single point, in our DFT code (170 atoms): 311 s on 8 vCPUs (AMD EPYC 9755).", "HSE06 relaxation and single point, in our DFT code (170 atoms): 25 s on one H100.", "the whole cell's rough r²SCAN force constants, by finite differences, in our DFT code, 2 runs (170 atoms): 199 to 217 s each on one H100."]}